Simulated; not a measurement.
{"material": "amorphous Al₅₁Si₄₉ oxynitride with 39% N", "family": "silicate, aluminate and oxynitride glasses", "design": {"Al": 51, "Mg": 0, "Sr": 0, "La": 0, "Y": 0, "Sc": 0, "Ta": 0, "Ti": 0, "nitrogen": 39}, "nominal_atomic_percent": {"Al": 20.73, "Si": 19.92, "O": 36.21, "N": 23.15}, "method": "One small cell of this glass, which a learned potential quenched from the melt. r²SCAN in the DFT code relaxed the atoms without spin, in a cell whose volume the potential had set, and HSE06 was run on the result. A gap lies between a cell's highest filled and lowest empty levels at Γ, so tail and defect states count. The formation energy is from the elements' crystals and O₂ and N₂ molecules, with no correction. The quench is many orders of magnitude faster than any real melt's, and the glass has no hydrogen or pores, so a deposited film may be denser or lighter. This composition may crystallise, unmix or lose nitrogen when it is really melted.", "check_against_measurements": "None of these values has been checked against measurements.", "atoms_in_the_cell": {"Al": 16, "N": 18, "O": 29, "Si": 16}, "shows_crystalline_order": false, "formation_energy_ev_per_atom": -2.232, "r2scan_gap_ev": 3.54, "hse06_gap_ev": 4.46, "relaxation": {"converged": true, "steps": 6, "energy_change_ev": -0.102, "largest_force_left_ev_per_angstrom": 0.042}, "structure_from_the_learned_potential": {"cubic_cell_side_angstrom": 9.798, "positions_angstrom": {"Al": [[5.277, 1.609, 7.663], [2.596, 3.924, 0.719], [7.099, 7.121, 0.876], [0.227, 3.159, 9.04], [4.203, 7.54, 6.412], [9.541, 5.954, 5.84], [7.049, 4.544, 3.317], [2.138, 5.925, 8.09], [9.224, 1.454, 6.938], [0.263, 8.645, 7.253], [2.52, 4.829, 5.382], [9.451, 5.222, 1.685], [9.555, 8.636, 2.091], [6.619, 9.012, 7.464], [7.27, 1.748, 9.791], [4.095, 2.819, 3.266]], "N": [[6.141, 0.384, 8.949], [3.424, 7.078, 2.295], [7.021, 5.442, 1.67], [0.795, 1.945, 3.713], [8.602, 2.698, 5.632], [8.251, 7.143, 5.136], [2.022, 4.142, 8.73], [4.332, 8.42, 4.751], [0.718, 4.677, 5.031], [4.219, 4.963, 0.816], [5.995, 7.357, 6.819], [8.06, 5.208, 7.078], [0.414, 6.677, 7.47], [5.409, 7.664, 0.386], [8.338, 9.423, 6.704], [2.746, 7.019, 9.4], [6.648, 4.836, 5.071], [6.828, 9.658, 4.12]], "O": [[6.285, 2.9, 7.083], [9.386, 9.217, 3.911], [8.052, 7.122, 9.176], [2.15, 6.699, 4.235], [0.836, 0.202, 6.004], [3.502, 9.581, 0.098], [2.92, 3.331, 6.14], [5.649, 3.512, 2.657], [0.962, 2.203, 7.631], [9.645, 6.932, 1.894], [2.866, 2.437, 1.937], [5.413, 0.161, 1.812], [8.826, 4.063, 3.096], [6.268, 3.177, 0.106], [2.12, 9.324, 3.701], [0.717, 2.762, 0.881], [8.598, 2.062, 8.636], [3.156, 6.035, 6.579], [1.559, 4.968, 1.884], [5.553, 0.342, 6.415], [3.344, 8.676, 7.406], [4.517, 1.435, 4.212], [1.087, 9.154, 8.676], [7.72, 1.325, 1.666], [0.763, 0.222, 1.651], [9.319, 4.835, 9.589], [7.746, 8.594, 1.784], [3.676, 1.975, 8.182], [3.33, 4.48, 3.753]], "Si": [[5.214, 0.1, 4.802], [5.1, 9.345, 0.309], [0.92, 0.356, 4.392], [2.492, 2.88, 7.606], [1.258, 1.721, 2.011], [7.353, 3.744, 6.253], [2.578, 5.738, 2.914], [3.112, 8.036, 3.693], [6.933, 0.127, 2.408], [2.621, 8.654, 8.861], [8.105, 8.84, 5.002], [5.779, 4.311, 1.125], [4.017, 6.709, 0.698], [9.691, 3.325, 4.42], [6.99, 6.284, 5.993], [8.87, 5.97, 8.425]]}}, "structure_relaxed_by_dft": {"cubic_cell_side_angstrom": 9.798, "positions_angstrom": {"Al": [[5.252, 1.625, 7.67], [2.587, 3.92, 0.707], [7.092, 7.121, 0.863], [0.242, 3.174, 9.035], [4.215, 7.539, 6.431], [9.563, 5.952, 5.84], [7.044, 4.567, 3.321], [2.136, 5.919, 8.099], [9.114, 1.514, 6.975], [0.298, 8.656, 7.239], [2.541, 4.813, 5.395], [9.424, 5.236, 1.686], [9.557, 8.633, 2.084], [6.631, 9.03, 7.463], [7.244, 1.755, 0.009], [4.097, 2.823, 3.269]], "N": [[6.135, 0.392, 8.951], [3.438, 7.064, 2.29], [7.043, 5.434, 1.655], [0.803, 1.93, 3.729], [8.554, 2.708, 5.62], [8.291, 7.161, 5.158], [2.008, 4.117, 8.713], [4.31, 8.423, 4.759], [0.733, 4.627, 5.095], [4.211, 4.947, 0.823], [6.017, 7.387, 6.817], [8.071, 5.22, 7.07], [0.426, 6.692, 7.464], [5.406, 7.647, 0.363], [8.369, 9.478, 6.7], [2.738, 7.018, 9.397], [6.638, 4.879, 5.072], [6.821, 9.643, 4.123]], "O": [[6.261, 2.923, 7.094], [9.388, 9.229, 3.898], [8.061, 7.144, 9.173], [2.153, 6.682, 4.238], [0.962, 0.055, 5.965], [3.499, 9.563, 0.113], [2.959, 3.306, 6.137], [5.656, 3.516, 2.659], [0.926, 2.199, 7.585], [9.674, 6.933, 1.925], [2.867, 2.424, 1.934], [5.413, 0.121, 1.819], [8.826, 4.069, 3.119], [6.237, 3.175, 0.102], [2.12, 9.303, 3.599], [0.722, 2.766, 0.887], [8.576, 2.113, 8.662], [3.167, 6.021, 6.591], [1.553, 4.955, 1.892], [5.553, 0.358, 6.411], [3.352, 8.674, 7.42], [4.502, 1.433, 4.215], [1.096, 9.173, 8.676], [7.686, 1.345, 1.685], [0.73, 0.245, 1.615], [9.315, 4.853, 9.579], [7.752, 8.605, 1.766], [3.644, 1.942, 8.202], [3.337, 4.48, 3.759]], "Si": [[5.203, 0.095, 4.808], [5.096, 9.33, 0.309], [0.961, 0.316, 4.386], [2.478, 2.852, 7.587], [1.249, 1.725, 2.017], [7.32, 3.769, 6.246], [2.585, 5.73, 2.909], [3.113, 8.013, 3.686], [6.93, 0.12, 2.412], [2.622, 8.654, 8.862], [8.126, 8.857, 5.005], [5.775, 4.309, 1.131], [4.009, 6.694, 0.684], [9.687, 3.313, 4.439], [7.023, 6.314, 6.005], [8.879, 5.995, 8.417]]}}, "run_times": ["a learned potential's quench at 7 K/ps in LAMMPS, 4 melts to a run, 4 runs (401 atoms): 5,328 to 5,451 s each on 4 vCPUs (AMD EPYC).", "a learned potential's quench of 6 small cells in LAMMPS (81 atoms): 319 s on 4 vCPUs (AMD EPYC).", "r²SCAN relaxation, 6 runs (79 to 81 atoms): 11 to 46 s each on 16 vCPUs (AMD EPYC, Intel Xeon).", "r²SCAN single point, 6 runs (79 to 81 atoms): 6 to 19 s each on 16 vCPUs (AMD EPYC, Intel Xeon).", "HSE06 single point, 6 runs (79 to 81 atoms): 14 to 36 s each on 16 vCPUs (AMD EPYC, Intel Xeon)."]}